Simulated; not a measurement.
{"material": "P-62m TaN(11-20) on Fddd SrN₆(001)", "family": "metals on semiconductors and insulators", "design": {"substrate": "SrN6", "film": "TaN", "fit": 1}, "method": "One abrupt interface between two stoichiometric slabs in vacuum, at 0 K, with the film strained to the substrate. Indices are on the axes of each space group's standard setting. Each crystal was relaxed beforehand in r²SCAN+rVV10 in VASP. The learned potential PET-MAD ranked its faces and endings, and with D3 chose the arrangement, and but for magnetic metals and some other magnets set the film's thinning and inner displacements and each slab's far face, which DFT holds as they are. r²SCAN+rVV10 in our DFT code (PAW, 480 eV, dipole correction) relaxed up to 6 Å on each side of the interface, and the same atoms of each slab alone, for up to three pairs of endings. The values are those of the pair with the highest work of separation less the cost of its two cuts, which is the potential's less what the bare slabs gain in DFT. That pair's bare film is then compared, by its shape, with a table, made once beforehand, of the substrates that this library's calculations relaxed for the same cut of its face. Here the most like of them lies clearly above the lowest in a cell that tiles this one, of those with no more paired anions. So the film is also started from that lowest slab, strained to fit, and relaxed and run in the same way as the search's. It ends 0.39 J/m² lower, so the work of separation, the film's bare levels and the dipole are that film's. Band edges are those of the unstrained bulk crystals in HSE06, plus any spin–orbit shift, lined up by the atoms' potentials in each slab's middle, and followed to the interface along any field there. The spin–orbit shifts of SrN₆ are from r²SCAN in VASP.", "check_against_measurements": {"summary": "The barriers were compared with published measurements on 249 pairs, whatever face was measured and with a pair's two barriers related by its measured gap, and were 0.45 eV off for electrons and 0.53 for holes (root mean square), with the largest misses on wide gaps. Their differences between two substrates under one metal beat predicting none, though for electrons only narrowly without the gaps of over 5 eV, but those between two metals on one substrate didn't: they were 0.44 eV off against 0.38, though 70% of those measured at 0.2 eV or more had the right sign. The works were compared with those of 62 pairs, mostly from liquid drops on ceramics or glass and then raised by 28% (the median by which the solid metals' calculated surface energies exceed their liquids' measured surface tensions), and were 0.76 J/m² too high on average, most of all on nitrides, SiC and diamond, and their differences were worse than predicting none (1.04 against 0.54 J/m²). The dipole is unchecked. Where two metals' barriers were calculated to differ by 0.65 eV or more, the measured difference was typically a third of that, so a ranking of metals is the calculation's, and may not hold in real contacts. The 25 electron barriers that were calculated at 0.6 eV or less, with 1.5 eV or more for holes, were 0.5 eV too low on average. About a fifth of the library was added after this comparison: most of its magnets, ordered alloys and semimetals, every crystal of over 24 atoms, and those with Pr, Nd or a noble gas. Eleven electron barriers with those metals, seven of them Cr's, were then 0.77 eV off, or 0.43 without Cr on BN, which was 2.2 eV too low. Three more were stopped unfinished.", "properties": {"electron barrier": {"bar": "missed, with an error in a change of substrate of 0.63 eV, against a bar of 0.40 and 1.31 for predicting no change", "least_change_taken_as_resolved": "0.65 eV"}, "hole barrier": {"bar": "missed, with an error in a change of substrate of 0.80 eV, against a bar of 0.40 and 1.71 for predicting no change", "least_change_taken_as_resolved": "0.8 eV"}}, "failed": {"a barrier's change between two metals on one substrate": "an error of 0.44 eV, against a bar of 0.40 and 0.38 for predicting no change", "work of separation": "an error in a change of 1.04 J/m², against a bar of 0.45 and 0.54 for predicting no change"}}, "known_limit": "Against measurements of liquid metals on crystals with a gap, this method's works of separation did worse than predicting no change. They are those of ideal, clean faces, and can be many times the measured ones, above all on diamond, SiC and nitrides. Our DFT code often warns that a k-mesh, which is shifted off Γ, lacks the crystal's symmetry. For 107 bulk crystals with that warning, the HSE06 gaps were within 0.1 eV of VASP's. Its effect on the slabs is untested.", "warnings": ["Nothing tests how far the two crystals would react in time, or whether this interface could be grown. Other faces, endings or oxygen contents can give very different values."], "caution": "Some of these results are doubtful; see the notes after them.", "substrate": {"formula": "SrN6", "space_group": "Fddd", "lattice_lengths_A": [6.105, 11.567, 11.611], "face": "(001)", "cells_in_the_ending": 1, "outer_planes_before_relaxing": "N₃, Sr at 1.5 Å, N₆ at 2.9 Å (the cut goes through a plane of N₆, and leaves it partly filled, with N₃)", "on_the_relaxed_bare_face": "each element's outermost atom lies at a depth of 0.0 Å for N and 1.6 Å for Sr", "hse06_gap_eV": 4.91, "r2scan_rvv10_gap_without_spin_orbit_coupling_eV": 4.04, "spin_orbit_coupling_included": true, "bare_ionisation_energy_eV": 8.05, "bare_electron_affinity_eV": 3.14}, "film": {"formula": "TaN", "space_group": "P-62m", "lattice_lengths_A": [5.193, 5.193, 2.905], "face": "(11-20)", "cells_in_the_ending": 1, "outer_planes_before_relaxing": "N₂, N at 0.5 Å, Ta₃ at 1.0 Å, N₂ at 2.6 Å", "on_the_relaxed_bare_face": "each element's outermost atom lies at a depth of 0.0 Å for N and 0.6 Å for Ta", "note": "The lattice lengths are the unstrained crystal's, and the bare levels the strained film's.", "bare_work_function_eV": 5.1}, "fit": "4 cells of TaN(11-20) on 3 of SrN₆(001), with [1-10-2] along [310], in 105.9 Å² and 267 atoms; the film is strained by +1.8% and −0.4% in the plane and −0.6% along its normal", "values": {"electron_barrier_eV": null, "hole_barrier_eV": null, "work_of_separation_J_per_m2": null, "shortest_distance_across_A": 2.5, "interface_dipole_eV": null}, "standard_errors": {"electron_barrier_eV": null, "hole_barrier_eV": null, "work_of_separation_J_per_m2": null, "shortest_distance_across_A": 0.04, "interface_dipole_eV": null}, "definitions": {"electron_barrier_eV": "The substrate's conduction edge less the Fermi level.", "hole_barrier_eV": "The Fermi level less the substrate's valence edge.", "work_of_separation_J_per_m2": "The energy to part the interface into two relaxed slabs, with the film still strained.", "shortest_distance_across_A": "The shortest distance between an atom of the substrate and one of the film.", "interface_dipole_eV": "How far joining raises the film's levels against the substrate's, from where a common vacuum level puts them.", "standard_errors": "Rough allowances for tied endings or joined cells, a field in a slab, charge in r²SCAN's bands or a semimetal's gap on the k-mesh. They aren't statistical, and leave out the method's own error."}, "search": ["SrN₆ ends, before relaxing and in one cell of its face, in N₃, Sr at 1.5 Å, N₆ at 2.9 Å (the cut goes through a plane of N₆, and leaves it partly filled, with N₃)", "TaN ends, before relaxing and in one cell of its face, in N₂, N at 0.5 Å, Ta₃ at 1.0 Å, N₂ at 2.6 Å"], "other_endings": ["with SrN₆ ending in another arrangement of the same planes, the search's own cells rank 0.01 J/m² behind in the same DFT, and that pair was taken no further", "another pair of endings ties with the first, in this ranking or in the potential's alone, so its values could have come first"], "bonding": "shortest distance across 2.50 Å (Ta–N, the film's atom first); contacts within 1.17 times their covalent radii and 0.7 Å of both atoms' shortest: Ta–N 4.7 per nm² at 2.50–2.70 Å, N–Sr 1.9 per nm² at 2.73–2.77 Å", "structure": {"cell_A": [[-9.157, -5.784, 0.0], [9.157, -5.784, 0.0], [0.0, 0.0, 48.0]], "symbols": "N N N Sr N N N N N N Sr N N N N N N Sr N N N N N N Sr N N N N N N Sr N N N N N N Sr N N N N N N Sr N N N N N N Sr N N N N N N Sr N N N N N N Sr N N N N N N Sr N N N N N N Sr N N N N N N Sr N N N N N N Sr N N N N N N Sr N N N N N N Sr N N N N N N Sr N N N N N N Sr N N N N N N Sr N N N N N N Sr N N N N N N Sr N N N Ta Ta Ta N N N Ta Ta Ta N N N Ta Ta Ta N N N Ta Ta Ta N N N Ta Ta Ta N N N Ta Ta Ta N N N Ta Ta Ta N N N Ta Ta Ta N N N Ta Ta Ta N N N Ta Ta Ta N N N Ta Ta Ta N N N Ta Ta Ta N N N Ta Ta Ta N N N Ta Ta Ta N N N Ta Ta Ta N N N Ta Ta Ta N N N Ta Ta Ta N N N Ta Ta Ta N N N Ta Ta Ta N N N Ta Ta Ta N N N", "substrate_atoms": 147, "positions_from_the_learned_potential_A": [[-0.01, -5.8, 7.34], [4.94, -5.97, 7.34], [1.15, -5.64, 7.34], [3.05, -5.78, 8.95], [-0.9, -5.02, 10.37], [7.0, -6.53, 10.39], [-0.0, -5.78, 10.39], [1.52, -2.88, 10.26], [-3.66, -3.6, 10.28], [0.6, -2.17, 10.28], [-1.53, -2.89, 11.83], [5.47, -7.9, 13.25], [0.64, -3.66, 13.25], [1.53, -2.89, 13.27], [3.05, -5.78, 13.27], [-0.89, -0.77, 13.29], [-2.16, -5.01, 13.29], [-0.0, -5.78, 14.72], [2.16, -5.01, 16.16], [3.94, -6.56, 16.16], [3.05, -5.78, 16.17], [-1.53, -2.89, 16.17], [-0.64, -3.66, 16.19], [-2.41, -2.12, 16.19], [1.53, -2.89, 17.63], [-0.64, -2.12, 19.06], [-2.41, -3.66, 19.06], [-1.53, -2.89, 19.08], [-0.0, -5.78, 19.08], [5.22, -6.56, 19.09], [0.89, -5.01, 19.09], [3.05, -5.78, 20.53], [-0.89, -5.01, 21.96], [6.99, -6.56, 21.96], [0.0, -5.78, 21.98], [1.53, -2.89, 21.98], [-3.69, -3.66, 22.0], [0.64, -2.12, 22.0], [-1.54, -2.94, 23.4], [-3.59, -2.28, 25.23], [0.57, -3.62, 24.91], [1.51, -2.93, 25.0], [3.12, -5.92, 24.8], [-0.8, -0.8, 24.81], [-2.09, -5.18, 24.84], [0.07, -5.7, 26.47], [2.33, -4.51, 27.08], [4.58, -4.55, 27.69], [-3.03, -4.48, 27.6], [6.1, -5.8, 7.34], [-7.27, -5.97, 7.34], [7.25, -5.64, 7.34], [-0.01, -11.56, 8.95], [5.21, -5.02, 10.37], [-5.21, -6.53, 10.39], [6.1, -5.78, 10.39], [-1.53, -8.67, 10.26], [2.45, -3.6, 10.28], [-2.45, -7.95, 10.28], [-4.58, -8.67, 11.83], [2.41, -2.12, 13.25], [-2.41, -9.45, 13.25], [-1.53, -8.68, 13.27], [9.16, -5.78, 13.27], [-3.94, -6.56, 13.29], [3.94, -5.01, 13.29], [6.1, -5.78, 14.72], [-0.89, -10.8, 16.16], [0.89, -0.77, 16.16], [9.16, -5.78, 16.17], [4.58, -2.89, 16.17], [5.47, -3.66, 16.19], [-5.47, -7.9, 16.19], [-1.53, -8.68, 17.63], [-3.69, -7.9, 19.06], [3.69, -3.66, 19.06], [4.58, -2.89, 19.08], [6.1, -5.78, 19.08], [-6.99, -6.56, 19.09], [6.99, -5.01, 19.09], [9.16, -5.78, 20.53], [5.22, -5.01, 21.96], [-5.22, -6.56, 21.96], [6.1, -5.78, 21.98], [-1.53, -8.68, 21.98], [2.41, -3.66, 22.0], [-2.41, -7.9, 22.0], [4.56, -2.89, 23.4], [2.46, -2.25, 25.08], [-2.43, -9.33, 24.82], [-1.51, -8.63, 24.97], [0.16, -0.13, 24.78], [-3.96, -6.57, 25.04], [4.09, -5.26, 24.71], [6.26, -5.72, 26.14], [-0.72, -10.3, 26.97], [1.39, -10.31, 27.99], [3.45, -4.52, 27.33], [-6.11, -5.8, 7.34], [-1.17, -5.97, 7.34], [-4.96, -5.64, 7.34], [-3.06, -5.78, 8.95], [-7.0, -5.02, 10.37], [0.89, -6.53, 10.39], [-6.11, -5.78, 10.39], [4.58, -8.67, 10.26], [-0.6, -9.38, 10.28], [3.65, -7.95, 10.28], [1.52, -8.67, 11.83], [-0.64, -7.9, 13.25], [-5.47, -3.66, 13.25], [4.58, -8.68, 13.27], [-3.05, -5.78, 13.27], [2.16, -6.56, 13.29], [0.89, -10.8, 13.29], [-6.1, -5.78, 14.72], [-3.94, -5.01, 16.16], [-2.16, -6.56, 16.16], [-3.05, -5.78, 16.17], [1.53, -8.68, 16.17], [2.41, -9.45, 16.19], [0.64, -7.9, 16.19], [4.58, -8.68, 17.63], [2.41, -7.9, 19.06], [0.64, -9.45, 19.06], [1.53, -8.68, 19.08], [-6.1, -5.78, 19.08], [-0.89, -6.56, 19.09], [-5.22, -5.01, 19.09], [-3.05, -5.78, 20.53], [-6.99, -5.01, 21.96], [0.89, -6.56, 21.96], [-6.1, -5.78, 21.98], [4.58, -8.68, 21.98], [-0.64, -9.45, 22.0], [3.69, -7.9, 22.0], [1.54, -8.7, 23.42], [-0.57, -7.94, 25.1], [-5.49, -3.63, 25.0], [-4.55, -2.95, 25.12], [-3.02, -5.87, 24.93], [2.16, -6.57, 24.92], [-8.05, -5.23, 24.79], [-6.04, -5.85, 26.49], [-4.2, -4.47, 27.59], [-1.87, -4.48, 27.75], [0.32, -10.3, 27.45], [1.46, -5.96, 40.66], [-4.5, -4.51, 40.19], [-1.51, -4.52, 40.36], [-2.99, -5.96, 40.46], [-6.03, -5.96, 39.56], [-0.14, -5.96, 39.5], [-3.12, -5.97, 38.04], [-0.03, -4.52, 37.9], [-6.17, -4.52, 37.93], [1.48, -5.96, 37.35], [-1.34, -5.96, 36.97], [-4.86, -5.96, 36.96], [1.47, -5.96, 35.35], [-4.63, -4.52, 35.36], [-1.58, -4.52, 35.36], [-3.1, -5.96, 34.81], [-5.9, -5.98, 34.36], [-0.31, -5.95, 34.35], [-3.1, -5.96, 32.7], [-0.03, -4.51, 32.8], [-6.19, -4.52, 32.78], [1.48, -5.97, 32.2], [-1.24, -5.94, 31.8], [-4.96, -5.95, 31.82], [1.46, -5.95, 30.17], [-4.71, -4.52, 30.15], [-1.49, -4.51, 30.13], [-3.1, -5.99, 29.96], [-5.86, -6.03, 29.29], [-0.3, -6.03, 29.26], [1.46, -3.07, 40.66], [4.65, -7.4, 40.19], [-1.51, -1.62, 40.36], [-2.99, -3.07, 40.46], [3.12, -8.85, 39.56], [-0.14, -3.07, 39.5], [-3.12, -3.08, 38.04], [-0.03, -1.62, 37.9], [2.99, -7.41, 37.93], [1.48, -3.07, 37.35], [-1.34, -3.07, 36.97], [-4.86, -3.07, 36.96], [1.47, -3.07, 35.35], [4.53, -7.41, 35.36], [-1.58, -1.62, 35.36], [-3.1, -3.07, 34.81], [3.26, -8.87, 34.36], [-0.31, -3.06, 34.35], [-3.1, -3.08, 32.7], [-0.03, -1.62, 32.8], [2.98, -7.42, 32.8], [1.47, -3.06, 32.19], [-1.25, -3.09, 31.82], [4.21, -8.88, 31.83], [1.46, -3.09, 30.16], [4.47, -7.42, 30.26], [-1.53, -1.63, 30.25], [-3.1, -3.06, 29.99], [3.29, -8.8, 29.35], [-0.31, -3.0, 29.34], [-7.7, -5.96, 40.66], [4.65, -4.51, 40.19], [-1.51, -10.3, 40.36], [6.17, -5.96, 40.46], [3.12, -5.96, 39.56], [-0.14, -0.18, 39.5], [6.04, -5.97, 38.04], [-0.03, -10.3, 37.9], [2.99, -4.52, 37.93], [-7.68, -5.96, 37.35], [7.82, -5.96, 36.97], [4.3, -5.96, 36.96], [-7.68, -5.96, 35.35], [4.53, -4.52, 35.36], [-1.58, -10.3, 35.36], [6.05, -5.96, 34.81], [3.26, -5.98, 34.36], [8.85, -5.95, 34.35], [6.04, -5.96, 32.73], [-0.02, -10.3, 32.79], [2.98, -4.52, 32.8], [-7.69, -5.96, 32.12], [7.88, -5.96, 31.85], [4.2, -5.95, 31.83], [-7.71, -5.92, 30.05], [4.43, -4.52, 30.14], [-1.54, -10.29, 30.25], [6.04, -5.98, 29.92], [3.22, -6.05, 29.39], [8.75, -6.0, 29.36], [1.46, -8.86, 40.66], [-4.5, -7.4, 40.19], [-1.51, -7.41, 40.36], [-2.99, -8.85, 40.46], [3.12, -3.07, 39.56], [-0.14, -8.85, 39.5], [-3.12, -8.86, 38.04], [-0.03, -7.41, 37.9], [-6.17, -7.41, 37.93], [1.48, -8.86, 37.35], [-1.34, -8.86, 36.97], [4.3, -3.07, 36.96], [1.47, -8.85, 35.35], [-4.63, -7.41, 35.36], [-1.58, -7.41, 35.36], [-3.1, -8.86, 34.81], [3.26, -3.08, 34.36], [-0.31, -8.84, 34.35], [-3.12, -8.85, 32.7], [-0.02, -7.4, 32.8], [-6.19, -7.41, 32.8], [1.47, -8.86, 32.12], [-1.26, -8.85, 31.85], [4.19, -3.09, 31.83], [1.45, -8.9, 30.04], [-4.68, -7.41, 30.26], [-1.54, -7.41, 30.25], [-3.12, -8.84, 30.0], [3.25, -2.99, 29.37], [-0.42, -8.82, 29.35]], "relaxed_positions_A": [[-0.01, -5.8, 7.34], [4.94, -5.97, 7.34], [1.15, -5.64, 7.34], [3.05, -5.78, 8.95], [-0.9, -5.02, 10.37], [7.0, -6.53, 10.39], [-0.0, -5.78, 10.39], [1.52, -2.88, 10.26], [-3.66, -3.6, 10.28], [0.6, -2.17, 10.28], [-1.53, -2.89, 11.83], [5.47, -7.9, 13.25], [0.64, -3.66, 13.25], [1.53, -2.89, 13.27], [3.05, -5.78, 13.27], [-0.89, -0.77, 13.29], [-2.16, -5.01, 13.29], [0.0, -5.78, 14.72], [2.16, -5.01, 16.16], [3.94, -6.56, 16.16], [3.05, -5.78, 16.17], [-1.53, -2.89, 16.17], [-0.64, -3.66, 16.19], [-2.41, -2.12, 16.19], [1.53, -2.89, 17.63], [-0.64, -2.12, 19.06], [-2.41, -3.66, 19.06], [-1.53, -2.89, 19.08], [0.0, -5.78, 19.08], [5.22, -6.56, 19.09], [0.89, -5.01, 19.09], [3.05, -5.78, 20.53], [-0.89, -5.01, 21.96], [6.99, -6.56, 21.96], [0.0, -5.78, 21.98], [1.53, -2.89, 21.98], [-3.69, -3.66, 22.0], [0.64, -2.12, 22.0], [-1.55, -2.92, 23.42], [-3.63, -2.25, 25.11], [0.58, -3.68, 24.8], [1.5, -2.96, 24.93], [3.1, -5.96, 24.8], [-0.83, -0.82, 24.87], [-2.14, -5.21, 24.69], [0.02, -5.75, 26.41], [2.13, -4.47, 27.14], [4.44, -4.38, 27.47], [-2.98, -4.37, 27.34], [6.1, -5.8, 7.34], [-7.27, -5.97, 7.34], [7.25, -5.64, 7.34], [-0.01, -11.56, 8.95], [5.21, -5.02, 10.37], [-5.21, -6.53, 10.39], [6.1, -5.78, 10.39], [-1.53, -8.67, 10.26], [2.45, -3.6, 10.28], [-2.45, -7.95, 10.28], [-4.58, -8.67, 11.83], [2.41, -2.12, 13.25], [-2.41, -9.45, 13.25], [-1.53, -8.68, 13.27], [9.16, -5.78, 13.27], [-3.94, -6.56, 13.29], [3.94, -5.01, 13.29], [6.1, -5.78, 14.72], [-0.89, -10.8, 16.16], [0.89, -0.77, 16.16], [9.16, -5.78, 16.17], [4.58, -2.89, 16.17], [5.47, -3.66, 16.19], [-5.47, -7.9, 16.19], [-1.53, -8.68, 17.63], [-3.69, -7.9, 19.06], [3.69, -3.66, 19.06], [4.58, -2.89, 19.08], [6.1, -5.78, 19.08], [-6.99, -6.56, 19.09], [6.99, -5.01, 19.09], [9.16, -5.78, 20.53], [5.22, -5.01, 21.96], [-5.22, -6.56, 21.96], [6.1, -5.78, 21.98], [-1.53, -8.68, 21.98], [2.41, -3.66, 22.0], [-2.41, -7.9, 22.0], [4.55, -2.93, 23.45], [2.43, -2.26, 25.05], [-2.44, -9.46, 24.81], [-1.55, -8.71, 24.92], [0.12, -0.14, 24.8], [-3.95, -6.66, 25.01], [4.04, -5.28, 24.67], [6.23, -5.78, 26.34], [-0.71, -10.26, 27.0], [1.43, -10.21, 27.94], [3.28, -4.43, 27.23], [-6.11, -5.8, 7.34], [-1.17, -5.97, 7.34], [-4.96, -5.64, 7.34], [-3.06, -5.78, 8.95], [-7.0, -5.02, 10.37], [0.89, -6.53, 10.39], [-6.11, -5.78, 10.39], [4.58, -8.67, 10.26], [-0.6, -9.38, 10.28], [3.65, -7.95, 10.28], [1.52, -8.67, 11.83], [-0.64, -7.9, 13.25], [-5.47, -3.66, 13.25], [4.58, -8.68, 13.27], [-3.05, -5.78, 13.27], [2.16, -6.56, 13.29], [0.89, -10.8, 13.29], [-6.1, -5.78, 14.72], [-3.94, -5.01, 16.16], [-2.16, -6.56, 16.16], [-3.05, -5.78, 16.17], [1.53, -8.68, 16.17], [2.41, -9.45, 16.19], [0.64, -7.9, 16.19], [4.58, -8.68, 17.63], [2.41, -7.9, 19.06], [0.64, -9.45, 19.06], [1.53, -8.68, 19.08], [-6.1, -5.78, 19.08], [-0.89, -6.56, 19.09], [-5.22, -5.01, 19.09], [-3.05, -5.78, 20.53], [-6.99, -5.01, 21.96], [0.89, -6.56, 21.96], [-6.1, -5.78, 21.98], [4.58, -8.68, 21.98], [-0.64, -9.45, 22.0], [3.69, -7.9, 22.0], [1.52, -8.71, 23.44], [-0.63, -7.98, 25.02], [-5.47, -3.68, 24.83], [-4.56, -2.96, 24.98], [-3.05, -5.93, 24.84], [2.15, -6.64, 24.95], [-8.1, -5.23, 24.76], [-6.02, -5.84, 26.47], [-4.15, -4.39, 27.35], [-1.82, -4.33, 27.49], [0.36, -10.23, 27.4], [1.49, -5.89, 40.6], [-4.48, -4.44, 40.12], [-1.48, -4.44, 40.3], [-2.96, -5.88, 40.39], [-6.0, -5.88, 39.49], [-0.11, -5.89, 39.43], [-3.09, -5.89, 37.98], [-0.0, -4.44, 37.83], [-6.14, -4.44, 37.86], [1.51, -5.89, 37.29], [-1.31, -5.89, 36.9], [-4.83, -5.89, 36.89], [1.5, -5.88, 35.29], [-4.6, -4.44, 35.29], [-1.55, -4.44, 35.29], [-3.07, -5.89, 34.74], [-5.87, -5.9, 34.29], [-0.28, -5.87, 34.29], [-3.07, -5.88, 32.67], [-0.02, -4.43, 32.71], [-6.13, -4.44, 32.7], [1.51, -5.89, 32.17], [-1.26, -5.86, 31.71], [-4.88, -5.87, 31.72], [1.49, -5.88, 30.12], [-4.63, -4.44, 30.01], [-1.49, -4.43, 29.98], [-3.06, -5.9, 29.64], [-5.83, -5.94, 29.19], [-0.24, -5.94, 29.16], [1.49, -3.0, 40.6], [4.68, -7.33, 40.12], [-1.48, -1.55, 40.3], [-2.96, -2.99, 40.39], [3.15, -8.78, 39.49], [-0.11, -2.99, 39.43], [-3.09, -3.0, 37.98], [-0.0, -1.55, 37.83], [3.02, -7.33, 37.86], [1.51, -2.99, 37.29], [-1.31, -2.99, 36.9], [-4.83, -3.0, 36.89], [1.5, -2.99, 35.29], [4.56, -7.33, 35.29], [-1.55, -1.55, 35.29], [-3.07, -2.99, 34.74], [3.29, -8.79, 34.29], [-0.28, -2.98, 34.29], [-3.07, -3.0, 32.68], [-0.02, -1.54, 32.72], [3.03, -7.34, 32.71], [1.5, -2.99, 32.17], [-1.27, -3.01, 31.73], [4.29, -8.8, 31.74], [1.49, -3.0, 30.13], [4.53, -7.34, 30.12], [-1.53, -1.55, 30.13], [-3.07, -2.98, 29.67], [3.33, -8.73, 29.26], [-0.26, -2.93, 29.26], [-7.67, -5.89, 40.6], [4.68, -4.44, 40.12], [-1.48, -10.22, 40.3], [6.2, -5.88, 40.39], [3.15, -5.88, 39.49], [-0.11, -0.1, 39.43], [6.07, -5.89, 37.98], [-0.0, -10.22, 37.83], [3.02, -4.44, 37.86], [-7.65, -5.89, 37.29], [7.84, -5.89, 36.9], [4.33, -5.89, 36.89], [-7.65, -5.88, 35.29], [4.56, -4.44, 35.29], [-1.55, -10.22, 35.29], [6.08, -5.89, 34.74], [3.29, -5.9, 34.29], [8.88, -5.87, 34.29], [6.07, -5.88, 32.7], [-0.02, -10.22, 32.71], [3.04, -4.44, 32.71], [-7.66, -5.88, 32.11], [7.86, -5.88, 31.75], [4.29, -5.87, 31.73], [-7.66, -5.84, 30.03], [4.49, -4.43, 30.01], [-1.55, -10.22, 30.11], [6.08, -5.89, 29.54], [3.25, -5.96, 29.32], [8.82, -5.92, 29.31], [1.49, -8.78, 40.6], [-4.48, -7.33, 40.12], [-1.48, -7.33, 40.3], [-2.96, -8.77, 40.39], [3.15, -2.99, 39.49], [-0.11, -8.78, 39.43], [-3.09, -8.78, 37.98], [-0.0, -7.33, 37.83], [-6.14, -7.33, 37.86], [1.51, -8.78, 37.29], [-1.31, -8.78, 36.9], [4.33, -3.0, 36.89], [1.5, -8.78, 35.29], [-4.6, -7.33, 35.29], [-1.55, -7.33, 35.29], [-3.07, -8.78, 34.74], [3.29, -3.01, 34.29], [-0.28, -8.76, 34.29], [-3.08, -8.78, 32.69], [-0.02, -7.33, 32.71], [-6.13, -7.33, 32.71], [1.5, -8.78, 32.11], [-1.28, -8.78, 31.75], [4.28, -3.01, 31.74], [1.49, -8.82, 30.02], [-4.61, -7.33, 30.12], [-1.54, -7.33, 30.11], [-3.08, -8.77, 29.66], [3.26, -2.91, 29.31], [-0.36, -8.74, 29.3]], "largest_force_eV_per_A": 0.049}, "notes_on_the_results": {"warnings": ["SrN₆'s bare levels, and so the dipole, are those of its partly filled plane, and may be far from a real surface's. So may the line-up, where the crystals hardly bond.", "The joined cell has rearranged, moving an atom of N in SrN₆ by 2.3 Å, and another search could end elsewhere.", "Alone, the slab of TaN has rearranged, moving an atom of Ta by 1.4 Å. Its bare levels are that slab's, and the work is measured against it.", "The joined cell is the search's own, and wasn't started again from the lower bare film, so it may not be the lowest. A lower one would have a higher work, and could have another line-up and dipole.", "The comparison with measurements had each search's own bare slabs and joined cell, so it doesn't test a work that is found this way."], "why_null": "Values of work_of_separation_J_per_m2, electron_barrier_eV, hole_barrier_eV and interface_dipole_eV that aren't known to be sound are left out."}, "run_times": ["structure search with the learned potential PET-MAD and D3 (267 atoms): 1,282 s on 16 vCPUs (AMD EPYC).", "r²SCAN+rVV10 potentials and edges of a bulk crystal in our DFT code (14 atoms): 7 s on 16 vCPUs (AMD EPYC).", "HSE06 band edges of a bulk crystal in our DFT code (14 atoms): 13 s on 16 vCPUs (AMD EPYC).", "r²SCAN+rVV10 relaxation of a slab in our DFT code, 7 runs (120 to 267 atoms): 141 to 2,591 s each on 16 vCPUs (AMD EPYC, Intel Xeon).", "r²SCAN+rVV10 single point of a slab in our DFT code, 2 runs (267 atoms): 249 to 332 s each on 60 vCPUs (AMD EPYC).", "r²SCAN+rVV10 single point of a slab in our DFT code, 3 runs (120 to 147 atoms): 264 to 270 s each on 16 vCPUs (Intel Xeon).", "r²SCAN+rVV10 relaxation of the film that starts from the table's slab in our DFT code (120 atoms): 252 s on 16 vCPUs (Intel Xeon).", "r²SCAN+rVV10 single point of the film that starts from the table's slab in our DFT code (120 atoms): 90 s on 16 vCPUs (Intel Xeon).", "HSE06 band edges of SrN₆, at listed points and over the zone, in our DFT code (14 atoms): 21 s on 16 vCPUs (AMD EPYC)."]}